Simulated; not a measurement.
{"property": "segregation of a dopant, solute or vacancy to a planar fault", "host": "MoSi2", "host_structure": "C11b", "fault": "stacking fault on (1 1 0), with a shift of 1/4[1 -1 1]", "guest": "Ge on a site of Si", "series": ["Guests on sites of Si at the stacking fault on (1 1 0), with a shift of 1/4[1 -1 1] in C11b MoSi2"], "definition": "A segregation energy is that of the cell with the guest at a site, less that with it at the reference, 12.4 Å from the fault's middle. A negative one means that the fault binds the guest.", "method": "r²SCAN, with plane waves and PAW, in a fixed periodic cell of 132 sites, in which the faults lie 25 Å apart and the guest 9.0 Å from its images. The learned potential PET-MAD, which knows no charge, relaxed 15 starts, with the guest or its neighbours pushed off each site. r²SCAN relaxed every atom, from each ideal site, keeping each start's symmetry. The plane waves faded out smoothly about a cutoff of 450 eV, with Gaussian smearing of 0.2 eV, and energies are taken to zero width. It was relaxed on 3×3×1 k-points, and its energy is on 8×8×2. The DFT code's search for lower electronic states ran on each final structure, on the coarser mesh, and included magnetic ones. PBEsol and RPBE repeated the main sites as single points on r²SCAN's structures, at 300 and 300 eV. The structures were scaled by 0.998 for PBEsol and 1.010 for RPBE, which brings the pure host to that functional's own volume. There is no spin–orbit coupling, and no vibration or temperature. Neighbours are listed out to 3.14 Å, or to 1.22 times the nearest one's distance if that is more.", "known_errors": "These segregation energies haven't been checked against measurements. Wider or longer cells, or denser k-meshes, moved the energies of ten substitutional solutes in nonmagnetic elemental metals by 0.005 eV (5%) on average, and at most by 0.02. Larger cells weren't tried in compounds. A search with three times the starts and no symmetry changed one of 13 cases drawn at random, none of them an interstitial, by over 0.01 eV. That was Ni in TiN, by 0.06, which can leave its site in several directions. A metal's expansion is an estimate, corrected by the finer mesh's stress and a guessed stiffness, and can differ by 0.05 Å from its relaxed structure's.", "segregation_energy_on_the_site_nearest_the_fault's_middle_eV": {"r2SCAN": 0.058, "PBEsol": 0.051, "RPBE": 0.055}, "agreement": "The methods agree on the sign. They span 0.007, or 13% of their mean size.", "lowest_site_near_the_fault": {"height_ang": -5.62, "segregation_energy_eV": {"r2SCAN": -0.002, "PBEsol": -0.003, "RPBE": -0.003}}, "sites": [{"height_ang": -1.11, "segregation_energy_eV": {"r2SCAN": 0.058, "PBEsol": 0.051, "RPBE": 0.055}, "r2SCAN": {"without_the_guest": {"neighbours_ang": "1 Si at 2.566, 1 Mo at 2.573, 1 Si at 2.577, 2 Mo at 2.596, 1 Si at 2.603, 1 Mo at 2.606, 2 Si at 2.627, 1 Mo at 2.630", "bader_charge_e": -0.08}, "neighbours_ang": "1 Mo at 2.595, 2 Si at 2.601, 1 Mo at 2.612, 2 Mo at 2.619, 1 Si at 2.632, 2 Si at 2.657, 1 Mo at 2.661, 1 Si at 3.162", "move_off_the_site_ang": 0.01, "bader_charge_e": -0.2, "segregation_on_the_coarser_mesh_eV": 0.056}}, {"height_ang": -3.36, "segregation_energy_eV": {"r2SCAN": 0.026, "PBEsol": 0.023, "RPBE": 0.024}, "r2SCAN": {"without_the_guest": {"neighbours_ang": "1 Si at 2.572, 2 Mo at 2.595, 1 Mo at 2.601, 1 Si at 2.603, 1 Mo at 2.607, 1 Mo at 2.623, 1 Si at 2.624, 1 Si at 2.629, 1 Si at 2.635", "bader_charge_e": -0.08}, "neighbours_ang": "1 Si at 2.608, 4 Mo at 2.627, 1 Mo at 2.632, 1 Si at 2.634, 1 Si at 2.645, 2 Si at 2.654", "move_off_the_site_ang": 0.02, "bader_charge_e": -0.2, "segregation_on_the_coarser_mesh_eV": 0.024}}, {"height_ang": -5.62, "segregation_energy_eV": {"r2SCAN": -0.002, "PBEsol": -0.003, "RPBE": -0.003}, "r2SCAN": {"without_the_guest": {"neighbours_ang": "1 Si at 2.570, 3 Mo at 2.602, 1 Mo at 2.612, 1 Mo at 2.624, 4 Si at 2.630", "bader_charge_e": -0.07}, "neighbours_ang": "1 Si at 2.605, 4 Mo at 2.629, 1 Mo at 2.642, 4 Si at 2.653", "move_off_the_site_ang": 0.02, "bader_charge_e": -0.19, "segregation_on_the_coarser_mesh_eV": -0.003}}, {"height_ang": -10.15, "segregation_energy_eV": {"r2SCAN": 0.0}, "r2SCAN": {"without_the_guest": {"neighbours_ang": "1 Si at 2.575, 4 Mo at 2.605, 1 Mo at 2.622, 4 Si at 2.628", "bader_charge_e": -0.08}, "neighbours_ang": "1 Si at 2.610, 3 Mo at 2.629, 2 Mo at 2.633, 4 Si at 2.651", "move_off_the_site_ang": 0.02, "bader_charge_e": -0.2, "segregation_on_the_coarser_mesh_eV": 0.0}}, {"height_ang": -12.41, "role": "the reference", "stands_at_eV": 0.0, "r2SCAN": {"without_the_guest": {"neighbours_ang": "1 Si at 2.575, 4 Mo at 2.605, 1 Mo at 2.622, 4 Si at 2.628", "bader_charge_e": -0.08}, "neighbours_ang": "1 Si at 2.609, 3 Mo at 2.629, 2 Mo at 2.633, 4 Si at 2.651", "move_off_the_site_ang": 0.02, "bader_charge_e": -0.2}}], "relaxation_volume_at_the_reference_from_the_cell's_pressure_r2SCAN_ang3": 2.4, "clean_fault_r2SCAN": {"energy_mJ_per_m2": 323, "expansion_along_the_normal_ang": -0.08, "volume_for_each_site_ang3": 13.32}, "perfect_crystal_r2SCAN": {"space_group": "I4/mmm (139)", "unstrained_cell_to_which_the_indices_refer": {"a_ang": 3.202, "b_ang": 3.202, "c_ang": 7.818, "alpha": 90.0, "beta": 90.0, "gamma": 90.0}, "bulk_modulus_at_fixed_shape_and_sites_GPa": 222}, "structures_r2SCAN": {"about": "The atoms are those nearest the guest, in Å from it, with z along the fault's normal.", "cell_ang": [[9.035, 0.0, 0.0], [4.496, 7.837, 0.0], [-2.259, 0.0, 24.824]], "at_a_height_of_-1.11_ang": ["Ge 0.000 0.000 0.000", "Mo -0.031 1.331 2.228", "Si -0.039 -1.306 2.250", "Si 2.250 -1.307 0.000", "Mo 2.250 1.326 0.003", "Mo -1.163 -0.648 -2.255", "Mo -0.014 -2.620 0.004", "Si 1.129 0.676 -2.279", "Si -0.054 2.657 0.007", "Si -2.321 -1.297 -0.006", "Mo -2.305 1.329 0.003", "Si 2.253 0.009 2.219", "Si -2.270 0.010 2.219", "Si 1.093 -1.957 -2.252", "Si -1.179 1.965 -2.252", "Mo 2.241 -2.598 2.222", "Si 2.211 2.632 2.220", "Mo 3.363 -0.642 -2.246", "Mo -2.277 -2.598 2.216", "Si -1.130 -3.250 -2.252", "Mo 1.094 3.275 -2.239", "Si -3.400 0.671 -2.253", "Si -2.308 2.632 2.220", "Si 3.345 1.967 -2.253", "Si 0.003 -3.917 2.220", "Si 4.505 0.016 0.003", "Si 2.251 -3.912 0.002", "Si -2.249 -3.917 0.002", "Si -0.043 0.002 -4.521", "Si -3.426 -1.955 -2.258"], "at_the_reference": ["Ge 0.000 0.000 0.000", "Si -2.258 -1.308 0.000", "Mo 2.274 1.317 0.000", "Mo 0.007 -2.629 0.000", "Mo -2.277 1.315 0.000", "Mo -1.135 -0.659 2.283", "Mo -1.137 -0.657 -2.283", "Si 0.004 2.650 0.000", "Si 2.300 -1.315 0.000", "Si 1.152 0.666 2.294", "Si 1.151 0.668 -2.294", "Si -1.149 1.950 2.266", "Si 1.119 -1.967 -2.266", "Si 1.120 -1.969 2.266", "Si -1.150 1.952 -2.266", "Si -1.108 -3.257 -2.267", "Si -3.376 0.660 2.267", "Si -1.107 -3.259 2.267", "Si -3.377 0.662 -2.267", "Mo 1.121 3.264 2.267", "Mo 3.389 -0.652 -2.267", "Mo 3.390 -0.654 2.267", "Mo 1.120 3.266 -2.268", "Si 2.241 3.907 0.000", "Si 4.504 0.000 0.000", "Si 3.373 1.953 2.264", "Si 3.373 1.954 -2.264", "Si -3.396 -1.968 2.269", "Si -3.397 -1.966 -2.270", "Si -0.015 -0.010 4.535"]}, "run_times": ["r²SCAN relaxation of the perfect crystal, in the DFT code (3 atoms): 56 s on 8 vCPUs (AMD EPYC).", "a search of a boundary's structures on the learned potential PET-MAD (33 atoms): 34 s on 16 vCPUs (Intel Xeon).", "r²SCAN relaxation of a fault, with single points of it and of the perfect crystal, in the DFT code (33 atoms): 749 s on 16 vCPUs (AMD EPYC).", "a search of a guest's sites and forms on the learned potential PET-MAD (132 atoms): 45 s on 16 vCPUs (AMD EPYC).", "r²SCAN runs of the wide cell without a guest, in the DFT code, 2 runs (132 atoms): 163 to 306 s each on 16 vCPUs (AMD EPYC).", "r²SCAN relaxation and single point of a guest at one site, in the DFT code, 5 runs (132 atoms): 739 to 1,403 s each on 16 vCPUs (AMD EPYC, Intel Xeon).", "PBEsol search for the perfect crystal's volume, in the DFT code (3 atoms): 12 s on 8 vCPUs (AMD EPYC).", "PBEsol single points on r²SCAN's structures, in the DFT code, 4 runs (132 atoms): 209 to 568 s each on 16 vCPUs (AMD EPYC, Intel Xeon, Intel Xeon Platinum 8488C).", "RPBE search for the perfect crystal's volume, in the DFT code (3 atoms): 15 s on 8 vCPUs (AMD EPYC).", "RPBE single points on r²SCAN's structures, in the DFT code, 4 runs (132 atoms): 310 to 3,714 s each on 16 vCPUs (Intel Xeon)."]}